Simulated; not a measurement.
{"film": "amorphous In–Zn oxide (In:Zn = 1:5)", "defect": "an oxygen vacancy", "series": "Oxygen vacancies in amorphous In–Zn oxide (In:Zn = 1:5), from site to site", "method": "Plane-wave PAW DFT in our DFT code, at the one k-point (¼, ¼, ¼) and at the film's own fixed lattice. r²SCAN found the structures, with the middle of a smooth cutoff at 330 eV in the searches and then at 540 eV. HSE06, DD-PBE0 and HISS are single points at those structures, at 510 eV. DD-PBE0 has 1/ε∞ = 0.253 of exact exchange, by the film's calculated ε∞, and HISS is a double range-separated hybrid. An even number of electrons was relaxed without spin, and then tested for a lower magnetic state in r²SCAN, but in the hybrids only at saddles with a narrow gap. \"HSE06, relaxed\" is no single point, but has each structure converged again in HSE06. At each charge DFT relaxed starting structures about the site, and for a full shell that stayed there a learned potential proposed more. The lowest form at the site was taken, which needn't be the lowest in the cell. Where hops were searched, it then settled, step by step, into any lower minimum that it reaches with its electrons kept, either over less than 0.2 eV or, if that minimum is no hop away, by a way no higher than its lowest hop. Values are for the settled form unless they say otherwise. A vacancy lies at that O site of the perfect film which is left over when all O are matched to those by the least movement, so it can move while trapped electrons stay on some of the same metals. An ionised one often settles at another site, and its main level then includes that move. Annealing, which wasn't done, would let an ionised one find lower sites and the glass close up further about it, and so raise its levels. A hop moves an O or H by over 1.5 Å to another site, or changes what an H is bonded to. It keeps any trapped electrons at every minimum and saddle on its way, and in r²SCAN has a barrier back of at least 0.15 eV. Its barrier is r²SCAN's highest saddle over the start, with no zero-point energy or correction for images. Where it has several, those within 0.1 eV of that one were tested too, and some lower ones, as where its prefactor is large. Its rate adds the waiting time over any of them that lengthens the wait by a quarter or more in some method. An untested one may still be the slowest. A rate is along that one way, and counts no time in any minimum but the start. A hop's end may fall further. A single hop may be undone, so these aren't the activation energies of diffusion. Climbing-image nudged elastic bands (NEBs) ran towards the likeliest neighbouring minima. A saddle was sought at each hump, and any that converged was relaxed down both sides, until saddles, or NEBs with no hump, joined the two ends, or a few rounds had run. The lowest hops found are given, with each sort of end in turn. Rates are from harmonic transition-state theory with quantum modes and no thermal expansion, times Skodje and Truhlar's tunnelling factor for a parabolic barrier. A prefactor is one saddle's rate divided by exp(−barrier/kT), so it includes the zero-point energy, which the barrier leaves out. Every method's rate has r²SCAN's prefactor, in which any other mode within 15 cm⁻¹ of zero counts as 15. The modes are the whole cell's, at the lower cutoff. Structures and charges are r²SCAN's. In, Ga and Zn count as bonded to O within 2.65, 2.35 and 2.5 Å, and to H within 2.45, 2.2 and 2.25. A bond to O is broken or made if it passes that by 0.15 Å on both sides. Coordinates are in Å from the O, the vacant site, the H or the middle of two H.", "film's_making": "The film is modelled by 6 cubic, periodic and stoichiometric cells of 150 atoms, with no surface and no hydrogen of their own. A learned potential cooled each from a melt, at 30 K/ps from 1,900 to 700 K, at no pressure. Most compositions were cooled more slowly, but those like this one then tend to crystallise. 2 more of this film's cells were dropped for beginning to crystallise. r²SCAN relaxed the cells to zero pressure, though a cube keeps a shear stress of about 1 GPa, and aged them: it put a vacancy (neutral, and +2) or a proton at each O, or a hydride beside each metal atom, relaxed, undid that and relaxed again, and kept any form that was over 0.04 eV lower with no O–O or metal–metal bond. A wider search can still find lower ones. A sputtered or ALD film isn't made so, and its structure may differ.", "known_errors": "At 34 sites r²SCAN's search was repeated with twice the effort and another seed. Of their 50 lowest barriers, 37 stayed within 0.05 eV. The rest moved by a median of 24%, and three several-fold, mostly as the defect began in another form. At the full cutoff and with opposite finite differences, 12 hops' r²SCAN prefactors moved by 0.08 of a decade (root mean square; 20%), but the harmonic approximation itself wasn't tested. Converged again in cells eight times as large, in r²SCAN at the lower cutoff, 61 barriers moved by 0.10 eV (root mean square; 12% of their mean), and most where the defect rearranges the film widely. Nine more had saddles whose filled level lay over r²SCAN's conduction edge or within 0.3 eV of it, and at least four of those ionised. Even with their electrons kept at the defect, the nine fell by 25% on average (17% in HSE06 at those structures), and two by over 75%. At the same structures, 31 r²SCAN barriers differed in VASP by 0.05 eV (root mean square; 6%). Against the RPA at the same structures, 36 barriers of defects with H were on average 12% lower in r²SCAN, and 7 to 8% in HSE06 and DD-PBE0, while HISS's scattered by 12%. For 24 of bare vacancies, the root mean square difference was 5% in HSE06 and DD-PBE0, 10% in r²SCAN and 14% in HISS. ", "lab_check": "We found no measured barrier or rate that is known to be this defect's, so these values are unchecked. Models of films' anneals and transistors' drift that were built on like calculations have missed their tests against measurements.", "cell": {"atoms": "In12 Zn60 O78", "side_Å": 12.24, "film's_density_g/cm³": 5.92}, "site": "cell 2, site 101 (In3Zn2), an O that was chosen at random, apart from its cell's others", "charges": [{"charge": "+2", "start": {"vacant_O_site_in_the_perfect_film": {"its_metals_(and_how_many_O_each_has)": "Zn at 2.04 Å (4 O), In at 2.16 Å (6 O), In at 2.27 Å (6 O), In at 2.39 Å (6 O), Zn at 2.40 Å (5 O)", "Bader_charge_e": -1.31, "electron's_potential_energy_over_the_mean_at_O_eV": 0.32}}, "search": "12 relaxations at neighbouring places, 26 NEBs and 23 saddles", "hops": [{"hop": "the vacancy moves", "saddles_on_the_way": 2, "film's_change": {"furthest_move": "O by 2.79 Å", "move_over_0.5_Å": "5 O, 3 Zn and 1 In", "bonds_broken": "2 In–O and 6 Zn–O", "bonds_made": "4 In–O and 6 Zn–O"}, "saddle": {"its_unstable_mode_moves_most": "O", "moving_O's_metals": "Zn at 1.83 Å (3 O), Zn at 1.92 Å (4 O), Zn at 2.01 Å (4 O)", "atoms_within_3.5_Å_of_the_moving_O_xyz": "O 0.00 0.00 0.00; Zn -0.83 0.37 -1.59; Zn -1.33 0.36 1.34; Zn 1.60 -1.07 0.56; Zn 1.31 1.65 1.81; O -0.67 2.03 2.04; O 2.73 0.48 1.10; O 2.55 -1.21 -1.19; O 0.95 -2.60 1.50; O -0.28 -0.57 -3.13; O -0.93 -0.64 3.00; Zn 0.78 3.14 -0.61; O -3.20 0.40 0.86; Zn 3.10 0.73 -1.04; O -2.29 1.45 -2.14", "imaginary_wavenumber_cm⁻¹": 46}, "end": {"metals_about_the_emptied_site": "Zn5"}, "end_over_the_start_eV": {"r²SCAN": -0.81, "HSE06": -0.72, "DD-PBE0": -0.71, "HISS": -0.54, "HSE06, relaxed": -0.72}, "barrier_eV": {"r²SCAN": 0.37, "HSE06": 0.44, "DD-PBE0": 0.45, "HISS": 0.6, "HSE06, relaxed": 0.44}, "barrier's_range_across_methods": {"eV": 0.23, "percent_of_their_mean": 50}, "zero-point_change_eV": -0.05, "other_saddles_that_slow_it": [{"over_r²SCAN's_highest_eV": {"r²SCAN": -0.03, "HSE06": -0.07, "DD-PBE0": -0.07, "HISS": -0.17}, "imaginary_wavenumber_cm⁻¹": 71, "zero-point_change_eV": -0.01, "prefactor_THz": {"100 °C": 6.0, "250 °C": 5.8, "400 °C": 5.7}}], "rates": {"100 °C": {"prefactor_THz": 25.0, "log10_of_the_rate_per_second": {"r²SCAN": 7.9, "HSE06": 7.2, "DD-PBE0": 7.1, "HISS": 5.3, "HSE06, relaxed": 7.3}, "range_in_decades": 2.7}, "250 °C": {"prefactor_THz": 20.0, "log10_of_the_rate_per_second": {"r²SCAN": 9.3, "HSE06": 8.8, "DD-PBE0": 8.7, "HISS": 7.5, "HSE06, relaxed": 8.8}, "range_in_decades": 1.8}, "400 °C": {"prefactor_THz": 18.0, "log10_of_the_rate_per_second": {"r²SCAN": 10.0, "HSE06": 9.6, "DD-PBE0": 9.6, "HISS": 8.7, "HSE06, relaxed": 9.7}, "range_in_decades": 1.3}}, "notes": ["Its rates count the other saddle given too, while the barrier and the prefactor beside them are those of r²SCAN's highest alone. A height over it is from single points at both saddles, as the search left them, with spin tested only at a narrow gap. Relaxed HSE06 takes HSE06's."]}, {"hop": "the vacancy moves", "saddles_on_the_way": 1, "film's_change": {"furthest_move": "O by 2.20 Å", "move_over_0.5_Å": "3 O, 1 In and 4 Zn", "bonds_broken": "2 In–O and 3 Zn–O", "bonds_made": "2 In–O and 2 Zn–O"}, "saddle": {"its_unstable_mode_moves_most": "O", "moving_O's_metals": "Zn at 1.91 Å (4 O), In at 2.08 Å (5 O), Zn at 2.10 Å (5 O)", "atoms_within_3.5_Å_of_the_moving_O_xyz": "O 0.00 0.00 0.00; Zn 1.58 0.46 0.98; In -1.41 -1.45 0.46; Zn -1.21 1.10 -1.33; Zn 1.69 0.39 -1.81; O -2.12 -0.60 -1.61; O 0.30 1.47 -2.55; O 2.90 0.88 -0.47; Zn -1.62 2.36 1.40; O -0.55 -2.30 2.22; O 1.85 -0.59 2.60; O -1.86 2.72 -0.44; O 1.94 2.12 1.89; O -1.29 -3.12 -0.86", "imaginary_wavenumber_cm⁻¹": 82}, "end": {"metals_about_the_emptied_site": "InZn3"}, "end_over_the_start_eV": {"r²SCAN": 0.05, "HSE06": 0.14, "DD-PBE0": 0.15, "HISS": 0.28, "HSE06, relaxed": 0.13}, "barrier_eV": {"r²SCAN": 0.52, "HSE06": 0.56, "DD-PBE0": 0.57, "HISS": 0.66, "HSE06, relaxed": 0.55}, "barrier's_range_across_methods": {"eV": 0.13, "percent_of_their_mean": 23}, "zero-point_change_eV": -0.03, "rates": {"100 °C": {"prefactor_THz": 9.9, "log10_of_the_rate_per_second": {"r²SCAN": 5.9, "HSE06": 5.4, "DD-PBE0": 5.4, "HISS": 4.1, "HSE06, relaxed": 5.5}, "range_in_decades": 1.8}, "250 °C": {"prefactor_THz": 8.9, "log10_of_the_rate_per_second": {"r²SCAN": 7.9, "HSE06": 7.6, "DD-PBE0": 7.5, "HISS": 6.6, "HSE06, relaxed": 7.6}, "range_in_decades": 1.3}, "400 °C": {"prefactor_THz": 8.5, "log10_of_the_rate_per_second": {"r²SCAN": 9.0, "HSE06": 8.7, "DD-PBE0": 8.7, "HISS": 8.0, "HSE06, relaxed": 8.8}, "range_in_decades": 1.0}}}, {"hop": "the vacancy moves", "saddles_on_the_way": 1, "film's_change": {"furthest_move": "O by 2.49 Å", "move_over_0.5_Å": "3 O, 1 Zn and 1 In", "bonds_broken": "2 In–O and 3 Zn–O", "bonds_made": "3 In–O and 3 Zn–O"}, "saddle": {"its_unstable_mode_moves_most": "O", "moving_O's_metals": "In at 1.99 Å (5 O), Zn at 2.02 Å (5 O), In at 2.05 Å (5 O)", "atoms_within_3.5_Å_of_the_moving_O_xyz": "O 0.00 0.00 0.00; In -0.87 -0.26 -1.77; Zn 1.87 -0.66 -0.39; In 0.28 0.72 1.90; O 2.28 0.44 1.22; O -2.61 -0.56 -0.39; O 1.28 -0.27 -2.49; O -1.88 0.80 2.27; Zn -1.94 -2.32 0.58; In -2.75 1.49 0.51; O 1.81 -2.74 -0.27; O -0.69 -2.30 -2.35; O 0.79 -0.69 3.31", "imaginary_wavenumber_cm⁻¹": 103}, "end": {"metals_about_the_emptied_site": "In2Zn2"}, "end_over_the_start_eV": {"r²SCAN": -0.16, "HSE06": -0.1, "DD-PBE0": -0.09, "HISS": 0.11, "HSE06, relaxed": -0.11}, "barrier_eV": {"r²SCAN": 0.7, "HSE06": 0.72, "DD-PBE0": 0.72, "HISS": 0.83, "HSE06, relaxed": 0.71}, "barrier's_range_across_methods": {"eV": 0.13, "percent_of_their_mean": 18}, "zero-point_change_eV": -0.03, "rates": {"100 °C": {"prefactor_THz": 4.6, "log10_of_the_rate_per_second": {"r²SCAN": 3.3, "HSE06": 3.0, "DD-PBE0": 2.9, "HISS": 1.5, "HSE06, relaxed": 3.1}, "range_in_decades": 1.8}, "250 °C": {"prefactor_THz": 4.2, "log10_of_the_rate_per_second": {"r²SCAN": 5.9, "HSE06": 5.7, "DD-PBE0": 5.6, "HISS": 4.7, "HSE06, relaxed": 5.8}, "range_in_decades": 1.3}, "400 °C": {"prefactor_THz": 4.0, "log10_of_the_rate_per_second": {"r²SCAN": 7.4, "HSE06": 7.2, "DD-PBE0": 7.2, "HISS": 6.4, "HSE06, relaxed": 7.3}, "range_in_decades": 1.0}}}]}, {"charge": "0", "start": {"vacant_O_site_in_the_perfect_film": {"its_metals_(and_how_many_O_each_has)": "Zn at 2.04 Å (4 O), In at 2.16 Å (6 O), In at 2.27 Å (6 O), In at 2.39 Å (6 O), Zn at 2.40 Å (5 O)", "Bader_charge_e": -1.31, "electron's_potential_energy_over_the_mean_at_O_eV": 0.32}, "trapped_electrons": {"of_the_highest_filled_level": "In with 4 O has 21% (and gains 0.75 e), Zn with 3 O has 13% (and gains 0.29 e)", "closest_of_those_metals": "In–Zn at 2.78 Å, against 3.39 in the perfect film"}}, "search": "13 relaxations at neighbouring places, 13 NEBs and 11 saddles", "ionising": "It can give electrons to the conduction band. In r²SCAN the lowest such way found has its top 0.03 eV over the start. That is only an upper bound, and has no rate, since the band lies well over its true edge at this k-point.", "hops": "None with a converged saddle and its electrons trapped all the way was found within about 3.5 eV, which doesn't show that there is none."}], "note_on_the_runs": "A run of rough relaxations has up to four, with the time of all and the steps of the longest.", "run_times": ["rough r²SCAN relaxations of a search, in our DFT code, 7 runs (149 atoms): 73 to 712 s each on 4 vCPUs (AMD EPYC, Intel Xeon).", "rough r²SCAN bands, with their saddles and descents, in our DFT code, 39 runs (149 atoms): 83 to 1,289 s each on 8 vCPUs (AMD EPYC, AMD EPYC 9755, Intel Xeon).", "r²SCAN saddle search and single point, in our DFT code, 4 runs (149 atoms): 276 to 652 s each on 8 vCPUs (AMD EPYC 9755, Intel Xeon).", "single points in HSE06, DD-PBE0, HISS, with the search for lower states, in our DFT code, 6 runs (149 atoms): 37 to 42 s each on one H100.", "HSE06 saddle search and single point, in our DFT code, 3 runs (149 atoms): 23 to 24 s each on one H100.", "r²SCAN relaxation and single point, in our DFT code, 3 runs (149 atoms): 114 to 212 s each on 8 vCPUs (AMD EPYC, Intel Xeon).", "HSE06 relaxation and single point, in our DFT code, 3 runs (149 atoms): 20 to 25 s each on one H100.", "the whole cell's rough r²SCAN force constants, by finite differences, in our DFT code, 5 runs (149 atoms): 131 to 166 s each on one H100.", "single points in r²SCAN, HSE06, DD-PBE0, HISS, with the search for lower states, in our DFT code, 2 runs (149 atoms): 38 to 53 s each on one H100."]}